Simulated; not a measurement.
{"formula": "Ba3MgUS6", "space_group": "R-3c", "property": "phonon spectrum", "method": {"name": "harmonic phonons by finite displacements in r²SCAN+rVV10", "program": "The DFT code for the forces and phonopy 4.13 for the interpolation, with our own scripts for the force constants and sums", "known_error": "In our tests of r²SCAN on magnetic insulators, mostly with a U, the highest optical frequency at Γ, without any longitudinal shift, was typically 1% from the measured one and at worst 35% (17 crystals), and the entropy, which lacks the spins' part, up to 22% too low (4)."}, "notes": ["The force constants are from frozen waves at 4 distinct wavevectors, on a superlattice that is at least 16 Å across.", "The LO–TO splitting is from Born charges and ε∞ found by perturbation theory with PBEsol+U, on the crystal as relaxed in PBEsol+U, with a U of 4 eV on uranium, so the longitudinal modes and the highest frequency are less sure than the rest.", "The optical frequencies at Γ are without the shift of the longitudinal modes.", "The sums over the modes are given whether or not the crystal survives to each temperature, and leave out anharmonicity, thermal expansion and the spins' part.", "An instability between the calculated wavevectors could be missed, as could a weak one to a uniform strain.", "The Debye temperature is that of a Debye spectrum with the same mean frequency, and can lie far from the usual one, which rests on the sound waves.", "The dispersion's lines are in the reciprocal axes of the conventional cell, and run from Γ up to the wave that doubles the primitive cell. A point with * is interpolated, which is least sure for the lowest branches, and can make a real mode imaginary. At ζ = 0 the longitudinal modes have their shift for that direction.", "Wavevectors q are in the reciprocal axes of the conventional cell.", "The vibrations are calculated without spin–orbit coupling, which can shift them with such heavy atoms.", "The remaining notes are on the crystal's structure and ground state.", "A partly filled 5f shell has several states in r²SCAN, and a calculation can end in one that is up to 0.1 eV per atom above the lowest, with another gap and another ranking of the magnetic orders.", "The ground state's moments on uranium are the spins alone, without the orbital moments that spin–orbit coupling brings. The real moments on uranium, and their order, may be quite different, or they may vanish.", "r²SCAN puts the filled 5f levels of uranium too high and the empty ones too low, so the real gap may be much wider than r²SCAN's.", "With spin–orbit coupling a gap in r²SCAN+rVV10 is usually too narrow, so it needn't be nearer the real one than the gap without.", "r²SCAN+rVV10 can choose the wrong magnetic order, or give one to a crystal that really has none."], "caution": "The crystal's structure or ground state is in some doubt; see the notes after the results.", "structure": {"cell": {"a": 12.057, "c": 13.699}, "sites": [["Ba", "18e", 0.3793, 0, 0.25], ["Mg", "6b", 0, 0, 0], ["U", "6a", 0, 0, 0.25], ["S", "36f", 0.0254, 0.1805, 0.3824]], "relaxed_in": "r²SCAN+rVV10", "starting_structure": "a guess, made by putting other elements into another crystal's structure, and relaxing or resizing it with learned potentials"}, "values": {"has_imaginary_modes": false, "highest_frequency_cm-1": 331, "optical_frequencies_at_gamma_cm-1": [62, 62, 72, 76, 78, 78, 79, 79, 80, 81, 87, 87, 93, 95, 95, 99, 99, 101, 116, 116, 119, 135, 135, 137, 140, 144, 146, 146, 147, 168, 168, 174, 174, 175, 192, 192, 196, 196, 202, 202, 207, 216, 216, 226, 226, 241, 241, 242, 243, 243, 243, 261, 261, 268, 268, 269, 275, 288, 288, 301, 305, 320, 322], "highest_longitudinal_frequency_at_gamma_cm-1": 328, "frequencies_at_zone_boundary_cm-1": {"q = (1/2, 0, 1/2)": [43, 43, 50, 50, 71, 71, 75, 75, 79, 79, 80, 80, 85, 85, 86, 86, 90, 90, 99, 99, 106, 106, 113, 113, 132, 132, 141, 141, 142, 142, 157, 157, 168, 168, 175, 175, 192, 192, 198, 198, 199, 199, 202, 202, 210, 210, 231, 231, 238, 238, 244, 244, 251, 251, 256, 256, 271, 271, 278, 278, 301, 301, 315, 315, 321, 321], "q = (0, 1/2, 1)": [52, 55, 55, 63, 64, 69, 70, 71, 73, 79, 79, 82, 85, 86, 86, 88, 90, 94, 97, 101, 107, 109, 111, 112, 123, 134, 136, 141, 147, 151, 159, 162, 165, 167, 168, 178, 184, 184, 187, 195, 201, 202, 203, 207, 208, 213, 218, 230, 233, 238, 240, 243, 249, 252, 268, 270, 270, 273, 280, 284, 285, 310, 310, 320, 322, 325], "q = (0, 0, 3/2)": [62, 62, 62, 62, 72, 72, 72, 72, 73, 73, 75, 75, 81, 81, 81, 81, 99, 99, 103, 103, 103, 103, 112, 112, 122, 122, 149, 149, 149, 149, 163, 163, 164, 164, 164, 164, 194, 194, 195, 195, 195, 195, 203, 203, 203, 203, 231, 231, 231, 231, 247, 247, 247, 247, 252, 252, 274, 274, 300, 300, 300, 300, 313, 313, 321, 321]}, "dispersion_cm-1": {"(ζ, 0, 0)": {"ζ = 0": [0, 0, 0, 62, 62, 72, 76, 78, 78, 79, 79, 80, 81, 87, 87, 93, 95, 96, 99, 101, 101, 116, 116, 119, 135, 135, 137, 140, 144, 146, 147, 169, 169, 174, 174, 175, 179, 192, 192, 196, 198, 201, 202, 207, 216, 216, 226, 226, 241, 241, 242, 243, 243, 248, 261, 261, 268, 269, 275, 278, 288, 301, 305, 320, 322, 323], "ζ = 3/4*": [51, 53, 56, 58, 67, 68, 73, 75, 75, 79, 80, 81, 82, 85, 87, 89, 91, 95, 95, 104, 105, 106, 110, 114, 123, 127, 142, 143, 151, 152, 155, 159, 162, 166, 175, 179, 180, 183, 184, 200, 201, 202, 202, 206, 210, 211, 221, 227, 236, 238, 241, 247, 250, 251, 253, 266, 271, 276, 279, 285, 293, 309, 314, 315, 319, 326], "ζ = 3/2": [52, 55, 55, 63, 64, 69, 70, 71, 73, 79, 79, 82, 85, 86, 86, 88, 90, 94, 97, 101, 107, 109, 111, 112, 123, 134, 136, 141, 147, 151, 159, 162, 165, 167, 168, 178, 184, 184, 187, 195, 201, 202, 203, 207, 208, 213, 218, 230, 233, 238, 240, 243, 249, 252, 268, 270, 270, 273, 280, 284, 285, 310, 310, 320, 322, 325]}, "(ζ, ζ, 0)": {"ζ = 0": [0, 0, 0, 62, 62, 72, 76, 78, 78, 79, 79, 80, 81, 87, 87, 93, 95, 96, 99, 101, 101, 116, 116, 119, 135, 135, 137, 140, 144, 146, 147, 169, 169, 174, 174, 175, 179, 192, 192, 196, 198, 201, 202, 207, 216, 216, 226, 226, 241, 241, 242, 243, 243, 248, 261, 261, 268, 269, 275, 278, 288, 301, 305, 320, 322, 323], "ζ = 1/3*": [41, 45, 57, 62, 63, 68, 72, 74, 78, 78, 79, 80, 83, 85, 86, 89, 92, 94, 98, 101, 105, 110, 112, 114, 127, 129, 141, 141, 147, 147, 155, 162, 166, 172, 173, 178, 182, 184, 188, 196, 201, 201, 203, 207, 210, 213, 221, 230, 235, 240, 240, 243, 250, 252, 261, 262, 271, 272, 281, 282, 286, 308, 312, 319, 320, 324], "ζ = 1/2": [52, 55, 55, 63, 64, 69, 70, 71, 73, 79, 79, 82, 85, 86, 86, 88, 90, 94, 97, 101, 107, 109, 111, 112, 123, 134, 136, 141, 147, 151, 159, 162, 165, 167, 168, 178, 184, 184, 187, 195, 201, 202, 203, 207, 208, 213, 218, 230, 233, 238, 240, 243, 249, 252, 268, 270, 270, 273, 280, 284, 285, 310, 310, 320, 322, 325]}, "(0, 0, ζ)": {"ζ = 0": [0, 0, 0, 62, 62, 72, 76, 78, 78, 79, 79, 80, 81, 87, 87, 93, 95, 95, 99, 99, 101, 116, 116, 119, 135, 135, 137, 140, 144, 146, 146, 147, 169, 169, 174, 174, 192, 192, 196, 196, 201, 201, 207, 216, 216, 218, 226, 226, 241, 241, 242, 243, 243, 261, 261, 268, 268, 269, 275, 287, 288, 288, 305, 320, 322, 328], "ζ = 3/4*": [41, 41, 61, 61, 68, 68, 71, 71, 80, 80, 80, 81, 84, 85, 85, 88, 90, 90, 101, 103, 103, 107, 107, 116, 126, 129, 143, 143, 148, 148, 154, 160, 162, 162, 180, 180, 185, 188, 188, 200, 200, 202, 202, 205, 205, 211, 228, 228, 237, 237, 244, 244, 248, 257, 257, 266, 270, 276, 276, 281, 303, 303, 309, 314, 320, 330], "ζ = 3/2": [62, 62, 62, 62, 72, 72, 72, 72, 73, 73, 75, 75, 81, 81, 81, 81, 99, 99, 103, 103, 103, 103, 112, 112, 122, 122, 149, 149, 149, 149, 163, 163, 164, 164, 164, 164, 194, 194, 195, 195, 195, 195, 203, 203, 203, 203, 231, 231, 231, 231, 247, 247, 247, 247, 252, 252, 274, 274, 300, 300, 300, 300, 313, 313, 321, 321]}}, "density_of_states": {"bin_width_cm-1": 20, "percent_of_modes": [0, 1, 4, 11, 12, 7, 4, 8, 7, 7, 8, 6, 7, 6, 3, 5, 2]}, "mean_frequency_cm-1": 170, "mean_frequency_by_element_cm-1": {"Ba": 90, "Mg": 239, "U": 99, "S": 210}, "debye_temperature_of_the_mean_frequency_K": 326, "widest_gap_cm-1": 0, "zero_point_energy_meV_per_atom": 31.6, "vibrational_free_energy_meV_per_atom": {"50 K": 31, "100 K": 27, "200 K": 7, "298 K": -23, "600 K": -159, "1000 K": -399}, "vibrational_entropy_J_per_K_mol_atoms": {"50 K": 4.0, "100 K": 12.0, "200 K": 25.1, "298 K": 34.1, "600 K": 50.9, "1000 K": 63.6}, "isochoric_heat_capacity_J_per_K_mol_atoms": {"50 K": 7.6, "100 K": 15.6, "200 K": 21.7, "298 K": 23.3, "600 K": 24.5, "1000 K": 24.8}, "isochoric_specific_heat_at_298_K_J_per_g_K": 0.296, "mean_on_site_force_constant_N_per_m": {"Ba": 73, "Mg": 88, "U": 185, "S": 91}, "rms_displacement_along_one_axis_at_298_K_Å": {"Ba": 0.095, "Mg": 0.096, "U": 0.08, "S": 0.096}, "rms_displacement_along_one_axis_at_0_K_Å": {"Ba": 0.039, "Mg": 0.057, "U": 0.03, "S": 0.054}, "rms_displacement_by_axis_at_298_K_Å": {"Ba": {"c": 0.096, "perpendicular to c": 0.094}, "Mg": {"c": 0.085, "perpendicular to c": 0.102}, "U": {"c": 0.071, "perpendicular to c": 0.083}, "S": {"c": 0.09, "perpendicular to c": 0.098}}}, "ground_state": {"method": "r²SCAN+rVV10", "program": "dft", "energy_above_hull_meV_per_atom": 0, "magnetic_order": "ferromagnetic", "kind_of_order_is_decided_in_this_method": false}, "notes_on_the_results": {"notes": ["The zone's boundary is listed only where a wave doubles the cell. The softest mode there has 46% of its kinetic energy on Ba, 35% on U and 18% on S, and moves the atoms mostly perpendicular to c. U moves furthest.", "The spectrum has no gap wider than 6 cm⁻¹.", "The forces are those of its calculated ferromagnetic order at 0 K.", "The remaining notes are on the crystal's structure and ground state.", "The magnetic order is undecided, since the lowest states are too close to rank with confidence.", "The gap depends on the order: in r²SCAN+rVV10 and on the same k-points, another state, with opposed spins and no net moment, has a gap that is 0.09 eV wider."]}, "run_times": {"this_property": ["r²SCAN+rVV10 single point, 57 runs (spin-polarised): from 1.7 min (22 atoms, 128 k-points) to 45 min (44 atoms, 64 k-points) on 16 vCPUs, summing to 24 h.", "PBEsol+U single point, 4 runs (22 atoms, 3×3×3 k-mesh, spin-polarised): from 24 s (light settings) to 48 s on 4 vCPUs (Intel Xeon), summing to 2.3 min.", "PBEsol+U single point (22 atoms, 108 k-points, spin-polarised): 50 s on 16 vCPUs (Intel Xeon).", "PBEsol+U search for the lowest filling of the orbitals, 2 runs (22 atoms, 2×2×2 k-mesh, spin-polarised, light settings): 17 to 18 s each on 4 vCPUs (Intel Xeon).", "PBEsol+U relaxation (22 atoms, 3×3×3 k-mesh, spin-polarised, 6 steps): 60 s on 16 vCPUs (Intel Xeon).", "PBEsol+U single point with band energies, 2 runs (22 atoms, 108 k-points, spin-polarised): 46 s (bands at 9 k-points) and 57 s (bands at 27 k-points) on 16 vCPUs (Intel Xeon).", "PBEsol+U DFPT permittivity and Born charges with their ground state (22 atoms, 32 k-points, 144-point k-mesh for the field's response in a reduced basis, spin-polarised): 11 min on 16 vCPUs (Intel Xeon).", "phonopy, phonon spectrum and thermal properties from given force constants (22 atoms): 3 s on 4 vCPUs (AMD EPYC).", "phonopy, phonon density of states from given force constants (22 atoms): 2 s on 4 vCPUs (AMD EPYC).", "phonopy, phonon dispersion from given force constants (22 atoms): 1 s on 4 vCPUs (AMD EPYC).", "Together these used 394 vCPU-hours."]}}